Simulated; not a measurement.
{"formula": "Y3Mn2Sn7", "space_group": "Cmmm", "property": "orbital make-up of the electronic states", "method": {"name": "r²SCAN, with Löwdin's projections of the states", "program": "our DFT code", "known_error": "In our tests on 61 crystals, our DFT code and VASP agreed within 0.05 eV on a centre and 1 point on a share nine times in ten, but another choice of orbitals often changes a share by 10 to 60% of itself, and typically moves a centre by 0.1 eV, or by 0.3 for an early metal's d and 0.7 for a metal's p."}, "notes": ["Our DFT code projects the states on free atoms' orbitals, made orthogonal by Löwdin's method, and our own script averages over energy, so counts and shares are approximate.", "A shell's centre is the mean energy of the middle 80% of its filled states, over all its element's atoms, and its marks are the means around their 10% and 90% points. Its count includes its share of the bonds, so a formally empty shell has one too.", "Energies are from the Fermi level, and states are counted down to −12 eV, or −17 for Y 4d, Sn 5s and Sn 5p. A shell may have gaps between its marks, so its centre is a mean and needn't be a level. Weight in a distant band can pull a mark far out, and the centre too.", "Densities of states are of both spins, and are converged to about 5%, except beside narrow peaks and in dips. Those at the Fermi level are averaged over about 0.1 eV, so beside a steep edge they take in its tail.", "The rest of the states lies in shells that aren't named, such as most elements' outer s, or in no orbital, as between the atoms. Most metals' empty p shells aren't projected on, so their neighbours' counts and shares take in part of that weight.", "The d shell of Y is wide enough to take in part of the neighbours' states, so its weight in the filled states and at the Fermi level can be too high.", "These states are calculated without spin–orbit coupling, which would split Sn 5p.", "The remaining notes are on the crystal's structure and ground state.", "r²SCAN can give a metal moments that are too large, or that the real one lacks, and can choose the wrong order."], "values": {"filled_shells": {"Y 4d": {"electrons_per_atom": 2.1, "centre_eV": -2.38, "lower_mark_eV": -7.2, "upper_mark_eV": -0.4}, "Mn 3d": {"electrons_per_atom": 5.8, "centre_eV": -2.87, "lower_mark_eV": -4.2, "upper_mark_eV": -0.9}, "Sn 5s": {"electrons_per_atom": 1.5, "centre_eV": -7.58, "lower_mark_eV": -9.9, "upper_mark_eV": -2.8}, "Sn 5p": {"electrons_per_atom": 2.8, "centre_eV": -3.06, "lower_mark_eV": -7.0, "upper_mark_eV": -0.8}}, "states_at_the_fermi_level_per_eV_per_atom": 0.55, "mean_states_per_eV_per_atom_in_ranges_from_the_fermi_level": {"−1.5 to 0 eV": 0.52, "−0.3 to 0 eV": 0.55, "0 to 0.3 eV": 0.5, "0 to 1.5 eV": 0.62}, "shares_at_the_fermi_level_percent": {"Sn 5p": 33, "Mn 3d": 27, "Y 4d": 27, "Sn 5s": 6, "the rest": 6}, "states_at_the_fermi_level_per_eV_per_atom_of_its_element": {"Y 4d": 0.59, "Mn 3d": 0.89, "Sn 5s": 0.061, "Sn 5p": 0.32}}, "structure": {"cell": {"a": 4.806, "b": 27.776, "c": 4.454}, "sites": [["Y", "2a", 0, 0, 0], ["Y", "4j", 0, 0.3158, 0.5], ["Mn", "4i", 0, 0.1301, 0], ["Sn", "2c", 0.5, 0, 0.5], ["Sn", "4i", 0, 0.2222, 0], ["Sn", "4i", 0, 0.4091, 0], ["Sn", "4j", 0, 0.0833, 0.5]], "relaxed_in": "r²SCAN", "starting_structure": "a guess, made by putting other elements into a known structure and scaling its cell"}, "ground_state": {"method": "r²SCAN", "program": "our DFT code", "energy_above_hull_meV_per_atom": 147, "magnetic_order": "antiferromagnetic"}, "notes_on_the_results": {"notes": ["Within 1.5 eV of the Fermi level the density of states, per eV and atom and averaged over about 0.1 eV, is highest (0.80) at +1.45 eV. Within 1.5 eV of the Fermi level it is lowest (0.46) at −0.60 eV."]}, "run_times": {"this_property": ["Our DFT code, r²SCAN single point with density of states (24 atoms, 96 k-points, 525-point k-mesh for the density of states, spin-polarised): 5.8 min on 16 vCPUs (AMD EPYC)."]}}